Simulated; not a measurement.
{"material": "Fm-3m Cu(111) on P-3m1 Pr₂O₂S(0001)", "family": "metals on semiconductors and insulators", "design": {"substrate": "Pr2O2S", "film": "Cu", "fit": 1}, "method": "One abrupt interface between two stoichiometric slabs in vacuum, at 0 K, with the film strained to the substrate. Indices are on the axes of each space group's standard setting. Each crystal was relaxed beforehand in r²SCAN+rVV10 in VASP. The learned potential PET-MAD ranked its faces and endings, and with D3 chose the arrangement, and but for magnetic metals and some other magnets set the film's thinning and inner displacements and each slab's far face, which DFT holds as they are. r²SCAN+rVV10 in our DFT code (PAW, 480 eV, dipole correction) relaxed up to 6 Å on each side of the interface, and the same atoms of each slab alone, for up to three pairs of endings. The values are those of the pair with the highest work of separation less the cost of its two cuts, which is the potential's less what the bare slabs gain in DFT. Band edges are those of the unstrained bulk crystals in HSE06, plus any spin–orbit shift from r²SCAN in VASP, lined up by the atoms' potentials in each slab's middle, and followed to the interface along any field there.", "check_against_measurements": {"summary": "The barriers were compared with published measurements on 249 pairs, whatever face was measured and with a pair's two barriers related by its measured gap, and were 0.45 eV off for electrons and 0.53 for holes (root mean square), with the largest misses on wide gaps. Their differences between two substrates under one metal beat predicting none, though for electrons only narrowly without the gaps of over 5 eV, but those between two metals on one substrate didn't: they were 0.44 eV off against 0.38, though 70% of those measured at 0.2 eV or more had the right sign. The works were compared with those of 62 pairs, mostly from liquid drops on ceramics or glass and then raised by 28% (the median by which the solid metals' calculated surface energies exceed their liquids' measured surface tensions), and were 0.76 J/m² too high on average, most of all on nitrides, SiC and diamond, and their differences were worse than predicting none (1.04 against 0.54 J/m²). The dipole is unchecked. Where two metals' barriers were calculated to differ by 0.65 eV or more, the measured difference was typically a third of that, so a ranking of metals is the calculation's, and may not hold in real contacts. The 25 electron barriers that were calculated at 0.6 eV or less, with 1.5 eV or more for holes, were 0.5 eV too low on average. About a fifth of the library was added after this comparison: most of its magnets, ordered alloys and semimetals, every crystal of over 24 atoms, and those with Pr, Nd or a noble gas. Eleven electron barriers with those metals, seven of them Cr's, were then 0.77 eV off, or 0.43 without Cr on BN, which was 2.2 eV too low. Three more were stopped unfinished.", "properties": {"electron barrier": {"bar": "missed, with an error in a change of substrate of 0.63 eV, against a bar of 0.40 and 1.31 for predicting no change", "least_change_taken_as_resolved": "0.65 eV"}, "hole barrier": {"bar": "missed, with an error in a change of substrate of 0.80 eV, against a bar of 0.40 and 1.71 for predicting no change", "least_change_taken_as_resolved": "0.8 eV"}}, "failed": {"a barrier's change between two metals on one substrate": "an error of 0.44 eV, against a bar of 0.40 and 0.38 for predicting no change", "work of separation": "an error in a change of 1.04 J/m², against a bar of 0.45 and 0.54 for predicting no change"}}, "warnings": ["The 4f electrons of Pr are held in the core, as for a trivalent atom, by pslibrary's PAW files with an added f projector that was set by agreement with VASP.", "In real Pr₂O₂S, 4f levels can lie inside this gap, which may then be narrower by over 1 eV, with a higher valence edge, and neither code has them.", "Nothing tests how far the two crystals would react in time, or whether this interface could be grown. Other faces, endings or oxygen contents can give very different values."], "caution": "Some of these results are doubtful; see the notes after them.", "substrate": {"formula": "Pr2O2S", "space_group": "P-3m1", "lattice_lengths_A": [3.997, 3.997, 6.865], "face": "(0001)", "cells_in_the_ending": 1, "outer_planes_before_relaxing": "O, Pr at 0.6 Å, S at 2.5 Å", "on_the_relaxed_bare_face": "each element's outermost atom lies at a depth of 0.0 Å for O, 0.6 Å for Pr and 2.5 Å for S", "hse06_gap_eV": 3.88, "r2scan_rvv10_gap_without_spin_orbit_coupling_eV": 3.16, "spin_orbit_coupling_included": true, "bare_ionisation_energy_eV": 5.63, "bare_electron_affinity_eV": 1.76}, "film": {"formula": "Cu", "space_group": "Fm-3m", "lattice_lengths_A": [3.569, 3.569, 3.569], "face": "(111)", "cells_in_the_ending": 1, "outer_planes_before_relaxing": "Cu, Cu at 2.1 Å", "note": "The lattice lengths are the unstrained crystal's, and the bare levels the strained film's.", "bare_work_function_eV": 4.74}, "fit": "7 cells of Cu(111) on 3 of Pr₂O₂S(0001), with [2-31] along [1-100], in 41.5 Å² and 87 atoms; the film is strained by +3.7% and +3.7% in the plane and −2.4% along its normal", "values": {"electron_barrier_eV": 1.36, "hole_barrier_eV": 2.52, "work_of_separation_J_per_m2": 1.1, "shortest_distance_across_A": 2.11, "interface_dipole_eV": 1.63}, "standard_errors": {}, "definitions": {"electron_barrier_eV": "The substrate's conduction edge less the Fermi level.", "hole_barrier_eV": "The Fermi level less the substrate's valence edge.", "work_of_separation_J_per_m2": "The energy to part the interface into two relaxed slabs, with the film still strained.", "shortest_distance_across_A": "The shortest distance between an atom of the substrate and one of the film.", "interface_dipole_eV": "How far joining raises the film's levels against the substrate's, from where a common vacuum level puts them."}, "search": ["the learned potential PET-MAD, with D3's dispersion, relaxed 32 placings, and has a work of separation of 1.19 J/m² for this one", "Pr₂O₂S ends, before relaxing and in one cell of its face, in O, Pr at 0.6 Å, S at 2.5 Å", "the potential has no spin, and was given La in place of Pr"], "other_endings": [], "bonding": "shortest distance across 2.11 Å (Cu–O, the film's atom first); contacts within 1.17 times their covalent radii and 0.7 Å of both atoms' shortest: Cu–O 7.2 per nm² at 2.11 Å, Cu–Pr 9.6 per nm² at 2.93–3.23 Å", "structure": {"cell_A": [[0.0, 6.923, 0.0], [-5.995, -3.461, 0.0], [0.0, 0.0, 44.8]], "symbols": "O Pr S Pr O O Pr S Pr O O Pr S Pr O O Pr S Pr O O Pr S Pr O O Pr S Pr O O Pr S Pr O O Pr S Pr O O Pr S Pr O Cu Cu Cu Cu Cu Cu Cu Cu Cu Cu Cu Cu Cu Cu Cu Cu Cu Cu Cu Cu Cu Cu Cu Cu Cu Cu Cu Cu Cu Cu Cu Cu Cu Cu Cu Cu Cu Cu Cu Cu Cu Cu", "substrate_atoms": 45, "positions_from_the_learned_potential_A": [[-4.0, 2.3, 6.88], [-2.0, 1.15, 7.46], [-4.0, 0.0, 9.45], [-4.0, 2.31, 11.41], [-2.0, 1.15, 12.07], [-4.0, 2.31, 13.84], [-2.0, 1.15, 14.46], [-4.0, 0.0, 16.39], [-4.0, 2.31, 18.31], [-2.0, 1.15, 18.93], [-4.0, 2.31, 20.7], [-2.0, 1.15, 21.35], [-3.97, 0.02, 23.31], [-4.0, 2.31, 25.29], [-1.95, 1.17, 25.84], [-0.0, 2.3, 6.88], [-4.0, -2.31, 7.46], [-0.0, 0.0, 9.45], [-0.01, 2.31, 11.41], [-4.0, -2.31, 12.07], [-0.0, 2.31, 13.84], [-4.0, -2.31, 14.46], [0.0, 0.0, 16.39], [-0.0, 2.31, 18.31], [-4.0, -2.31, 18.93], [-0.0, 2.31, 20.7], [-4.0, -2.31, 21.35], [-5.99, 3.43, 23.3], [-0.0, 2.31, 25.14], [-4.03, -2.27, 25.84], [-2.0, 5.77, 6.88], [-0.01, 4.61, 7.46], [-2.0, 3.46, 9.45], [-2.0, -1.16, 11.41], [-0.0, 4.62, 12.07], [-2.0, 5.77, 13.84], [-0.0, 4.62, 14.46], [-2.0, 3.46, 16.39], [-2.0, 5.77, 18.31], [-0.0, 4.62, 18.93], [-2.0, 5.77, 20.7], [-0.0, 4.62, 21.35], [-2.03, 3.48, 23.3], [-2.0, -1.15, 25.3], [-0.01, 4.57, 25.84], [-4.86, -0.14, 37.92], [-0.01, 2.33, 35.95], [-0.3, 3.81, 33.96], [-4.9, -0.15, 31.96], [-0.01, 2.32, 29.76], [-0.28, 3.93, 27.82], [-2.29, 0.35, 37.92], [-3.43, -0.64, 35.95], [-3.72, 0.85, 33.96], [-2.32, 0.34, 31.98], [-3.51, -0.68, 30.02], [-3.75, 0.8, 28.11], [-3.15, 4.8, 37.92], [-4.29, 3.81, 35.95], [-4.58, -1.63, 33.96], [-3.13, 4.79, 31.98], [-4.27, 3.83, 30.0], [-4.47, -1.72, 27.82], [-5.72, -2.61, 37.92], [-0.86, -0.14, 35.95], [-1.15, 1.34, 33.96], [-5.71, -2.58, 31.97], [-0.86, -0.06, 30.03], [-1.27, 1.28, 27.82], [-0.58, 5.3, 37.92], [-1.72, 4.31, 35.95], [-2.01, -1.13, 33.96], [-0.58, 5.32, 31.98], [-1.65, 4.26, 30.03], [-2.01, -1.14, 28.22], [-1.44, 2.83, 37.92], [-2.58, 1.84, 35.95], [-2.87, 3.32, 33.96], [-1.42, 2.79, 31.97], [-2.56, 1.81, 30.0], [-2.8, 3.3, 28.1], [-4.0, 2.33, 37.92], [-5.15, 1.34, 35.95], [-5.44, 2.83, 33.96], [-4.01, 2.33, 31.97], [-5.18, 1.34, 30.0], [-5.46, 2.87, 28.1]], "relaxed_positions_A": [[-4.0, 2.3, 6.88], [-2.0, 1.15, 7.46], [-4.0, 0.0, 9.45], [-4.0, 2.31, 11.41], [-2.0, 1.15, 12.07], [-4.0, 2.31, 13.84], [-2.0, 1.15, 14.46], [-4.0, 0.0, 16.39], [-4.0, 2.31, 18.31], [-2.0, 1.15, 18.93], [-4.0, 2.31, 20.7], [-2.0, 1.15, 21.33], [-3.97, 0.02, 23.26], [-4.0, 2.31, 25.24], [-1.95, 1.18, 25.77], [-0.0, 2.3, 6.88], [-4.0, -2.31, 7.46], [-0.0, 0.0, 9.45], [-0.01, 2.31, 11.41], [-4.0, -2.31, 12.07], [0.0, 2.31, 13.84], [-4.0, -2.31, 14.46], [0.0, 0.0, 16.39], [0.0, 2.31, 18.31], [-4.0, -2.31, 18.93], [0.0, 2.31, 20.7], [-4.0, -2.31, 21.33], [-5.99, 3.43, 23.26], [-0.0, 2.31, 25.09], [-4.04, -2.27, 25.78], [-2.0, 5.77, 6.88], [-0.01, 4.61, 7.46], [-2.0, 3.46, 9.45], [-2.0, -1.16, 11.41], [0.0, 4.62, 12.07], [-2.0, 5.77, 13.84], [0.0, 4.62, 14.46], [-2.0, 3.46, 16.39], [-2.0, 5.77, 18.31], [0.0, 4.62, 18.93], [-2.0, 5.77, 20.7], [-0.0, 4.62, 21.33], [-2.03, 3.48, 23.26], [-2.0, -1.15, 25.26], [-0.01, 4.57, 25.78], [-4.85, -0.14, 37.91], [0.01, 2.33, 35.94], [-0.28, 3.81, 33.95], [-4.89, -0.16, 31.94], [-0.01, 2.32, 29.72], [-0.29, 3.93, 27.77], [-2.28, 0.35, 37.91], [-3.42, -0.64, 35.94], [-3.71, 0.84, 33.95], [-2.31, 0.33, 31.96], [-3.51, -0.68, 29.99], [-3.76, 0.8, 28.07], [-3.13, 4.8, 37.91], [-4.28, 3.81, 35.94], [-4.57, -1.63, 33.95], [-3.12, 4.78, 31.96], [-4.27, 3.83, 29.97], [-4.47, -1.71, 27.77], [-5.7, -2.62, 37.91], [-0.85, -0.14, 35.94], [-1.14, 1.34, 33.95], [-5.7, -2.59, 31.94], [-0.86, -0.07, 29.99], [-1.27, 1.27, 27.77], [-0.56, 5.3, 37.91], [-1.71, 4.31, 35.94], [-2.0, -1.13, 33.95], [-0.57, 5.31, 31.96], [-1.65, 4.25, 29.99], [-2.01, -1.14, 28.19], [-1.42, 2.82, 37.91], [-2.56, 1.83, 35.94], [-2.85, 3.32, 33.95], [-1.4, 2.79, 31.94], [-2.56, 1.8, 29.97], [-2.82, 3.3, 28.07], [-3.99, 2.33, 37.91], [-5.13, 1.34, 35.94], [-5.42, 2.82, 33.95], [-4.0, 2.32, 31.95], [-5.18, 1.34, 29.98], [-5.45, 2.86, 28.07]], "largest_force_eV_per_A": 0.03}, "notes_on_the_results": {"known_limit": "Against measurements of liquid metals on crystals with a gap, this method's works of separation did worse than predicting no change. They are those of ideal, clean faces, and can be many times the measured ones, above all on diamond, SiC and nitrides. "}, "run_times": ["structure search with the learned potential PET-MAD and D3 (87 atoms): 107 s on 16 vCPUs (AMD EPYC).", "r²SCAN+rVV10 potentials and edges of a bulk crystal in our DFT code (5 atoms): 5 s on 16 vCPUs (AMD EPYC).", "HSE06 band edges of a bulk crystal in our DFT code (5 atoms): 16 s on 16 vCPUs (AMD EPYC).", "r²SCAN+rVV10 relaxation of a slab in our DFT code, 3 runs (42 to 87 atoms): 34 to 426 s each on 16 vCPUs (AMD EPYC).", "r²SCAN+rVV10 single point of a slab in our DFT code, 3 runs (42 to 87 atoms): 41 to 374 s each on 16 vCPUs (AMD EPYC, Intel Xeon)."]}